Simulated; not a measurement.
{"formula": "Ti2SbSe2", "space_group": "R-3m", "property": "Bader charges", "method": {"name": "r²SCAN+rVV10, with Bader's analysis of the density", "program": "our DFT code", "known_error": "In our tests on over 100 crystals, our DFT code's and VASP's mean charges of an element differed by 0.01 e in the median, and by about 0.3 e at most, in perchlorates, where our DFT code's match a calculation with all the electrons."}, "notes": ["A Bader charge is not an oxidation state: in a salt it's usually smaller, and in an alloy it also counts how the atoms share the space.", "Our own script averages the atoms' charges, and gives any maximum of the density on a bond between two like atoms of a non-metal or metalloid to those atoms.", "Electrons between the atoms, as in an electride, count as an atom's unless the density has a maximum there.", "The values leave out spin–orbit coupling.", "The remaining notes are on the crystal's structure and ground state.", "r²SCAN+rVV10 can give a metal moments that are too large, or that the real one lacks, and can choose the wrong order."], "caution": "The crystal's structure or ground state is in some doubt; see the notes after the results.", "structure": {"cell": {"a": 3.658, "c": 28.868}, "sites": [["Ti", "6c", 0, 0, 0.3996], ["Sb", "3a", 0, 0, 0], ["Se", "6c", 0, 0, 0.2195]], "relaxed_in": "r²SCAN+rVV10", "starting_structure": "a guess, made by putting other elements into a structure that a learned potential had relaxed, and scaling its cell"}, "values": {"mean_charges_e": {"Ti": 1.5, "Sb": -1.13, "Se": -0.94}, "mean_basin_volumes_Å3": {"Ti": 10.8, "Sb": 30.2, "Se": 29.8}}, "ground_state": {"method": "r²SCAN+rVV10", "program": "our DFT code", "energy_above_hull_meV_per_atom": 153, "magnetic_order": "antiferromagnetic", "kind_of_order_is_decided_in_this_method": false}, "notes_on_the_results": {"notes": ["The remaining notes are on the crystal's structure and ground state.", "The crystal's relaxation moved far from the starting structure.", "The magnetic order is undecided, since the lowest states are too close to rank with confidence."]}, "run_times": {"this_property": ["Our DFT code, r²SCAN+rVV10 single point with Bader charges (10 atoms, 392 k-points, spin-polarised): 15 s on 16 vCPUs (AMD EPYC)."]}}